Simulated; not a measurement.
{"subject": "Diffusion of C as an interstitial along the Σ7 (321)[-111] symmetric tilt boundary of NiAl (CsCl type)", "series": ["Interstitials diffusing along the Σ7 (321)[-111] symmetric tilt boundary of NiAl (CsCl type), in which the moving element changes", "Diffusion of C as an interstitial along grain boundaries of NiAl (CsCl type), in which the boundary changes"], "method": "Plane-wave PAW r²SCAN, at a cutoff of 480 eV, with no spin–orbit coupling, zero-point energy, tunnelling or entropy. The periodic cell has 204 sites and one defect, 9.1 Å from its images. Its size is fixed, as are the atoms at its second boundary, 13.2 Å away. The perfect crystal's cell has 128 sites, and meshes that are about as dense. A learned potential proposed the defect's forms and the hops between them, some of several atoms at once, within about 4.5 Å of the boundary. An optimiser of ours then relaxed on r²SCAN's forces the forms that might be lowest, and the forms and saddles of the lowest routes, aiming at 0.03 eV/Å, on 4 k-points and with a Gaussian smearing of 0.25 eV. Those runs had no spin. Hops in which atoms pass from site to site in a ring round the cell, or that take an antisite about half its width from the rest of the defect, were left out. Each relaxed hop was traced from end to end, in steps that move no atom by more than about 1 Å, so a short one may have no points but its ends and its top. No frequencies were calculated. Each energy is a single point on 24 k-points, with a search for lower electronic states, extrapolated from a smearing of 0.15 eV. There the program solves a few k-points and interpolates to the rest, and the search's trials take a coarser mesh. The other methods are such single points on r²SCAN's deciding structures, on 24 k-points, scaled to their own volume of NiAl: PBEsol (390 eV, lengths × 0.9993) and RPBE (390 eV, lengths × 1.0186). Lengths, charges and moments are r²SCAN's. A route is a chain of hops that carries C on without end, at least partly along the named direction, and its migration barrier is its highest point over that defect's lowest form. Each migration barrier counts from the lowest state in its own cell, so where the boundary binds the mover it can have a higher one than the crystal and still carry more.", "known_errors": "In random cases without a gap, a second search, twice as hard and on another potential, changed the easiest direction's value by 0.03 eV on average (2% of the mean value), and by over 0.1 eV in 4 of 32, and the other direction's by 0.02 eV on average (1% of the mean value), and by over 0.1 eV in 3 of 32. In tests, mostly of metals' grain boundaries, a new search in a cell of about twice the area changed the easiest direction's value by 0.15 eV on average (8% of the mean value), and by over 0.1 eV in 7 of 12, and the other direction's by 0.13 eV on average (6% of the mean value), and by over 0.1 eV in 3 of 11. One ordered boundary or interface at 0 K isn't a real one, which is more disordered and has many routes.", "lab_check": "Too few measurements could be compared to pass or fail our migration barriers in conducting compounds. The mean error of r²SCAN was 1.56 eV for 3 loosely measured activation energies of guests in films of TiN (205% of their size, with all of ours too high). Such measurements disagree widely, and a film may have open gaps between its grains.", "clean_boundary": {"method": "r²SCAN", "crystal": "CsCl type", "sigma": 7, "disorientation_deg": 38.21, "energy_J_m2": 1.101, "excess_volume_A": 0.23, "work_of_separation_J_m2": 3.0, "roomiest_hole_radius_A": 1.91, "roomiest_hole_radius_in_the_bulk_A": 1.6, "repeat_in_coincidence_cells": 1, "found_by": "A search of 787 trials on interatomic potentials, ranked by the learned PET-MAD, varied the grains' slide, the boundary's number of atoms and its repeat, at the crystal's composition. r²SCAN relaxed the lowest candidates, and this is the lowest of those that ended soundly, or the simplest that ties with it."}, "in_the_perfect_crystal": [{"defect": "C as an interstitial", "searched": {"PET-MAD": {"starts": 23, "forms": 2, "paths": 14}, "r²SCAN": {"forms": 2, "paths": 1}}, "forms": [{"form": "A", "C": {"neighbours_A": {"Al": [1.86, 1.86], "Ni": [1.95, 1.95, 1.95, 1.95]}, "next_atom_beyond_those_A": 3.22, "Voronoi_volume_A3": 7.1}, "over_the_lowest_form_eV": {"r²SCAN": 0.0}}, {"form": "B", "C": {"neighbours_A": {"Ni": [1.8, 1.8], "Al": [2.04, 2.04, 2.04, 2.04]}, "next_atom_beyond_those_A": 3.25, "Voronoi_volume_A3": 7.5, "Bader_charge_e": -2.45}, "over_the_lowest_form_eV": {"r²SCAN": 0.06}}], "main_hops": [{"hop": 1, "between_forms": ["B", "A"], "atoms_that_move_A": [["C", 1.43]], "C_at_the_top": {"neighbours_A": {"Ni": [1.85, 1.85], "Al": [1.92, 1.92]}, "next_atom_beyond_those_A": 2.41, "Voronoi_volume_A3": 7.9, "Bader_charge_e": -2.1}, "top_over_its_two_ends_eV": {"r²SCAN": [0.37, 0.43]}, "top_over_the_lowest_form_eV": {"r²SCAN": 0.43}}], "lowest_route_in_any_direction": {"hops_in_a_repeat": 2, "repeat_A": 2.86, "highest_hop": 1, "migration_barrier_eV": {"r²SCAN": 0.43, "PBEsol": 0.42, "RPBE": 0.41}}}], "at_the_boundary": [{"defect": "C as an interstitial", "searched": {"PET-MAD": {"starts": 223, "forms": 99, "paths": 732}, "r²SCAN": {"forms": 9, "paths": 8, "further_tops_looked_at": 10}}, "forms": [{"form": "A", "C": {"height_A": 0.24, "neighbours_A": {"Ni": [1.96, 2.0, 2.07], "Al": [2.14, 2.25, 2.28, 2.3, 2.34]}, "next_atom_beyond_those_A": 3.25, "Voronoi_volume_A3": 8.6, "Bader_charge_e": -2.14}, "over_the_lowest_form_eV": {"r²SCAN": 0.0}}, {"form": "B", "C": {"height_A": 0.29, "neighbours_A": {"Ni": [1.95, 2.07, 2.13, 2.16], "Al": [2.01, 2.04, 2.14]}, "next_atom_beyond_those_A": 2.79, "Voronoi_volume_A3": 8.3, "Bader_charge_e": -1.99}, "over_the_lowest_form_eV": {"r²SCAN": 0.51}}, {"form": "C", "C": {"height_A": 0.8, "neighbours_A": {"Ni": [1.86, 1.87, 1.96, 2.0], "Al": [1.96, 1.98]}, "next_atom_beyond_those_A": 2.96, "Voronoi_volume_A3": 7.3, "Bader_charge_e": -1.83}, "over_the_lowest_form_eV": {"r²SCAN": 0.55}}, {"form": "D", "C": {"height_A": 0.92, "neighbours_A": {"Ni": [1.86, 1.87, 1.87], "Al": [2.06, 2.13, 2.24]}, "next_atom_beyond_those_A": 2.56, "Voronoi_volume_A3": 8.0, "Bader_charge_e": -1.94}, "over_the_lowest_form_eV": {"r²SCAN": 0.55}}, {"form": "E", "C": {"height_A": 0.55, "neighbours_A": {"Ni": [1.91, 1.93, 1.97], "Al": [2.05, 2.29, 2.36, 2.41]}, "next_atom_beyond_those_A": 2.81, "Voronoi_volume_A3": 9.1, "Bader_charge_e": -1.74}, "over_the_lowest_form_eV": {"r²SCAN": 0.64}}, {"form": "F", "C": {"height_A": 0.56, "neighbours_A": {"Ni": [1.91, 1.93, 1.96], "Al": [2.05, 2.28, 2.31, 2.42]}, "next_atom_beyond_those_A": 2.93, "Voronoi_volume_A3": 9.1, "Bader_charge_e": -1.77}, "over_the_lowest_form_eV": {"r²SCAN": 0.66}}, {"form": "G", "C": {"height_A": 0.05, "neighbours_A": {"Ni": [1.86, 1.93], "Al": [2.01, 2.06, 2.15, 2.31]}, "next_atom_beyond_those_A": 3.03, "Voronoi_volume_A3": 9.4, "Bader_charge_e": -2.16}, "atoms_between_sites": ["C", "Ni"], "host_atoms_well_off_their_sites": 1, "over_the_lowest_form_eV": {"r²SCAN": 0.74}}], "main_hops": [{"hop": 1, "between_forms": ["E", "B"], "atoms_that_move_A": [["C", 1.21], ["Ni", 0.97]], "C_at_the_top": {"height_A": 0.55, "neighbours_A": {"Ni": [1.91, 1.93, 1.97], "Al": [2.05, 2.29, 2.36, 2.41]}, "next_atom_beyond_those_A": 2.81, "Voronoi_volume_A3": 9.1, "Bader_charge_e": -1.74}, "top": "Its higher end, as no barrier was found between the two.", "top_over_its_two_ends_eV": {"r²SCAN": [0.0, 0.13]}, "top_over_the_lowest_form_eV": {"r²SCAN": 0.64}}, {"hop": 2, "between_forms": ["A", "E"], "atoms_that_move_A": [["C", 1.73]], "C_at_the_top": {"height_A": 0.47, "neighbours_A": {"Ni": [1.84, 1.88, 2.16], "Al": [2.04, 2.13]}, "next_atom_beyond_those_A": 2.71, "Voronoi_volume_A3": 9.5, "Bader_charge_e": -1.59}, "top_over_its_two_ends_eV": {"r²SCAN": [0.7, 0.06]}, "top_over_the_lowest_form_eV": {"r²SCAN": 0.7}}, {"hop": 3, "between_forms": ["A", "F"], "atoms_that_move_A": [["C", 1.69]], "C_at_the_top": {"height_A": 0.46, "neighbours_A": {"Ni": [1.84, 1.88, 2.17], "Al": [2.03, 2.11]}, "next_atom_beyond_those_A": 2.73, "Voronoi_volume_A3": 9.5, "Bader_charge_e": -1.6}, "top_over_its_two_ends_eV": {"r²SCAN": [0.72, 0.06]}, "top_over_the_lowest_form_eV": {"r²SCAN": 0.72}}, {"hop": 4, "between_forms": ["G", "D"], "atoms_that_move_A": [["C", 1.6], ["Ni", 0.87]], "C_at_the_top": {"height_A": 0.39, "neighbours_A": {"Ni": [1.79, 1.8, 2.05], "Al": [2.02, 2.05]}, "next_atom_beyond_those_A": 2.53, "Voronoi_volume_A3": 8.6}, "top_over_its_two_ends_eV": {"r²SCAN": [0.13, 0.32]}, "top_over_the_lowest_form_eV": {"r²SCAN": 0.87}}, {"hop": 5, "between_forms": ["A", "B"], "atoms_that_move_A": [["C", 2.22]], "C_at_the_top": {"height_A": 0.4, "neighbours_A": {"Ni": [1.84, 2.02, 2.27], "Al": [1.94, 2.12, 2.32]}, "next_atom_beyond_those_A": 2.69, "Voronoi_volume_A3": 9.0, "Bader_charge_e": -1.86}, "top_over_its_two_ends_eV": {"r²SCAN": [1.1, 0.58]}, "top_over_the_lowest_form_eV": {"r²SCAN": 1.1}}, {"hop": 6, "between_forms": ["G", "A"], "atoms_that_move_A": [["C", 1.88], ["Ni", 0.81]], "C_at_the_top": {"height_A": 0.36, "neighbours_A": {"Ni": [1.84, 2.21, 2.44], "Al": [1.94, 2.11, 2.29]}, "next_atom_beyond_those_A": 2.71, "Voronoi_volume_A3": 9.7}, "top_over_its_two_ends_eV": {"r²SCAN": [0.4, 1.14]}, "top_over_the_lowest_form_eV": {"r²SCAN": 1.14}}, {"hop": 7, "between_forms": ["F", "C"], "atoms_that_move_A": [["C", 3.64], ["Ni", 0.84]], "C_at_the_top": {"height_A": 0.33, "neighbours_A": {"Ni": [1.75, 1.75], "Al": [2.01, 2.03, 2.08]}, "next_atom_beyond_those_A": 2.8, "Voronoi_volume_A3": 8.8, "Bader_charge_e": -2.0}, "top_over_its_two_ends_eV": {"r²SCAN": [1.64, 1.74]}, "top_over_the_lowest_form_eV": {"r²SCAN": 2.29}}], "lowest_route_along_[-111]": {"hops_in_a_repeat": 3, "repeat_A": {"[-111]": 4.96, "[1-45]": 0.0}, "highest_hop": 5, "migration_barrier_eV": {"r²SCAN": 1.1, "PBEsol": 1.07, "RPBE": 0.89}}, "lowest_route_along_[1-45]": {"hops_in_a_repeat": 5, "repeat_A": {"[-111]": 1.65, "[1-45]": 6.19}, "highest_hop": 7, "migration_barrier_eV": {"r²SCAN": 2.29, "PBEsol": 2.28, "RPBE": 1.89}}}], "result": {"in the perfect crystal": {"migration_barrier_eV": {"r²SCAN": 0.43, "PBEsol": 0.42, "RPBE": 0.41}}, "along [-111]": {"migration_barrier_eV": {"r²SCAN": 1.1, "PBEsol": 1.07, "RPBE": 0.89}}, "along [1-45]": {"migration_barrier_eV": {"r²SCAN": 2.29, "PBEsol": 2.28, "RPBE": 1.89}}, "segregation_energy_eV_negative_if_bound": {"r²SCAN": -1.82, "PBEsol": -1.76, "RPBE": -1.46}, "easiest_top_over_the_lowest_state_in_the_perfect_crystal_eV": {"r²SCAN": -0.73, "PBEsol": -0.69, "RPBE": -0.57}, "easiest_direction_less_the_perfect_crystal_eV": {"r²SCAN": 0.67, "PBEsol": 0.64, "RPBE": 0.49}, "agreement": "The methods agree on the sign. In r²SCAN, PBEsol and RPBE the migration barrier is higher along the boundary. They span 0.18 eV, or 27% of the largest.", "with_the_segregation_energy_counted": {"about": "That difference plus the segregation energy is the change in the activation energy of the flux that this defect carries, while it's dilute and in equilibrium with the perfect crystal. A strongly bound one soon fills its sites, and then gains less. Another defect may carry more.", "easiest_direction_less_the_perfect_crystal_eV": {"r²SCAN": -1.16, "PBEsol": -1.11, "RPBE": -0.98}, "agreement": "The methods agree on the sign. In r²SCAN, PBEsol and RPBE that flux has a lower activation energy along the boundary. They span 0.18 eV, or 16% of the largest."}, "log10_rates": {"about": "The common logarithm of (kT/h) exp(−E/kT), per second, with that migration barrier as E. The prefactor is assumed, and entropies and correlation are left out, so it may be off by a few powers of ten. It's for a defect that is already there.", "at_100_C": {"easiest direction": {"r²SCAN": -2.0, "PBEsol": -1.6, "RPBE": 0.9, "spread": 2.9}, "perfect crystal": {"r²SCAN": 7.1, "PBEsol": 7.2, "RPBE": 7.4, "spread": 0.3}}, "at_400_C": {"easiest direction": {"r²SCAN": 4.9, "PBEsol": 5.1, "RPBE": 6.5, "spread": 1.6}, "perfect crystal": {"r²SCAN": 9.9, "PBEsol": 10.0, "RPBE": 10.1, "spread": 0.2}}}}, "structures": {"of": "C as an interstitial, at the boundary, relaxed in r²SCAN", "cell_A": [[8.267, -6.1864, 0.0], [6.6136, 6.1864, 0.0], [0.0, 0.0, 26.4882]], "boundary_at_z_A": 13.24, "symbols": "Ni Al Al Ni Al Al Ni Ni Al Ni Ni Al Al Ni Al Al Ni Ni Al Ni Ni Al Al Ni Al Al Ni Ni Al Ni Ni Al Ni Al Ni Al Al Ni Ni Al Ni Al Ni Al Al Ni Al Ni Ni Al Ni Al Ni Al Al Al Ni Ni Al Ni Ni Al Al Ni Ni Al Ni Al Ni Al Al Ni Ni Al Ni Al Ni Al Al Ni Al Ni Ni Al Ni Al Ni Al Ni Al Ni Al Ni Al Al Ni Ni Al Ni Al Ni Al Al Ni Al Ni Ni Al Ni Al Ni Al Al Al Ni Ni Al Ni Ni Al Al Ni Ni Al Ni Al Ni Al Al Ni Ni Al Ni Al Ni Al Al Ni Al Ni Ni Al Ni Al Ni Al Ni Al Ni Al Ni Al Al Ni Ni Al Ni Al Ni Al Al Ni Al Ni Ni Al Ni Al Ni Al Al Al Ni Ni Al Ni Ni Al Al Ni Ni Al Ni Al Ni Al Al Ni Ni Al Ni Al Ni Al Al Ni Al Ni Ni Al Ni Al Ni Al C", "lowest_form_A": [[1.58, 5.12, 0.62], [4.07, 5.17, 0.62], [4.09, 1.24, 1.09], [1.61, 1.28, 1.19], [2.44, 1.02, 24.66], [2.53, 4.99, 24.97], [5.0, 4.94, 24.97], [4.84, 0.95, 25.12], [0.86, 2.94, 26.01], [3.29, 2.98, 26.04], [6.54, 5.12, 0.62], [9.03, 5.17, 0.62], [9.05, 1.24, 1.09], [6.57, 1.28, 1.19], [7.4, 1.02, 24.66], [7.49, 4.99, 24.97], [9.96, 4.94, 24.97], [9.8, 0.95, 25.12], [5.82, 2.94, 26.01], [8.25, 2.98, 26.04], [11.5, 5.12, 0.62], [13.99, 5.17, 0.62], [14.01, 1.24, 1.09], [11.53, 1.28, 1.19], [12.36, 1.02, 24.66], [12.45, 4.99, 24.97], [14.92, 4.94, 24.97], [14.76, 0.95, 25.12], [10.78, 2.94, 26.01], [13.21, 2.98, 26.04], [3.13, 3.41, 2.07], [5.65, 3.44, 2.14], [4.92, 5.72, 2.78], [2.42, 5.69, 2.8], [4.84, 1.68, 3.53], [2.37, 1.68, 3.56], [4.04, 3.9, 4.33], [1.58, 3.9, 4.37], [3.23, 6.11, 5.08], [5.71, 6.11, 5.09], [3.22, 2.14, 5.86], [0.74, 2.12, 5.85], [4.9, 4.33, 6.62], [2.42, 4.35, 6.66], [2.38, 0.36, 7.34], [4.84, 0.36, 7.39], [4.06, 2.58, 8.15], [1.56, 2.58, 8.15], [3.3, 4.79, 9.02], [5.75, 4.81, 8.97], [3.14, 0.77, 9.59], [0.72, 0.74, 9.63], [4.95, 3.02, 10.41], [2.47, 3.04, 10.42], [4.25, 5.16, 11.44], [4.1, 1.2, 11.72], [1.62, 1.27, 11.74], [1.82, 5.2, 11.34], [5.76, 3.24, 12.76], [3.32, 3.23, 12.76], [5.06, 1.03, 13.86], [2.55, 1.01, 13.86], [2.49, 4.96, 14.33], [4.97, 4.89, 14.39], [3.48, 2.79, 15.28], [0.95, 2.72, 15.39], [1.69, 0.46, 16.02], [4.19, 0.5, 16.04], [1.77, 4.51, 16.77], [4.23, 4.51, 16.79], [2.57, 2.28, 17.56], [5.03, 2.3, 17.6], [3.38, 0.08, 18.31], [0.9, 0.06, 18.33], [3.38, 4.05, 19.1], [5.87, 4.06, 19.11], [1.71, 1.86, 19.85], [4.19, 1.84, 19.88], [4.24, 5.82, 20.59], [1.78, 5.84, 20.65], [2.56, 3.62, 21.39], [5.04, 3.58, 21.43], [3.3, 1.42, 22.16], [0.86, 1.39, 22.22], [3.49, 5.4, 22.84], [5.91, 5.45, 22.88], [1.69, 3.16, 23.66], [4.17, 3.06, 23.73], [8.09, 3.41, 2.06], [10.61, 3.44, 2.13], [9.88, 5.72, 2.77], [7.38, 5.69, 2.79], [9.8, 1.68, 3.52], [7.33, 1.68, 3.55], [9.0, 3.9, 4.31], [6.54, 3.89, 4.35], [8.19, 6.1, 5.07], [10.67, 6.12, 5.09], [8.18, 2.14, 5.85], [5.7, 2.13, 5.86], [9.87, 4.33, 6.6], [7.38, 4.34, 6.63], [7.34, 0.37, 7.34], [9.79, 0.37, 7.36], [9.02, 2.58, 8.14], [6.54, 2.62, 8.19], [8.28, 4.77, 8.91], [10.72, 4.8, 8.96], [8.09, 0.8, 9.59], [5.67, 0.74, 9.62], [9.9, 3.04, 10.42], [7.41, 3.15, 10.49], [9.14, 5.18, 11.43], [9.05, 1.19, 11.71], [6.57, 1.27, 11.7], [6.77, 5.26, 11.93], [10.74, 3.24, 12.77], [8.29, 3.2, 12.81], [10.02, 1.12, 13.86], [7.53, 0.92, 13.83], [7.47, 4.94, 14.35], [9.94, 4.88, 14.44], [8.42, 2.74, 15.32], [5.91, 2.72, 15.37], [6.67, 0.46, 16.01], [9.15, 0.51, 16.09], [6.72, 4.49, 16.77], [9.18, 4.5, 16.8], [7.52, 2.28, 17.57], [9.99, 2.3, 17.63], [8.33, 0.08, 18.34], [5.86, 0.08, 18.34], [8.35, 4.05, 19.12], [10.83, 4.07, 19.12], [6.66, 1.86, 19.86], [9.15, 1.84, 19.9], [9.2, 5.83, 20.59], [6.74, 5.83, 20.64], [7.52, 3.62, 21.4], [10.0, 3.58, 21.44], [8.26, 1.42, 22.17], [5.82, 1.39, 22.22], [8.45, 5.4, 22.84], [10.87, 5.45, 22.88], [6.65, 3.16, 23.66], [9.13, 3.06, 23.73], [13.05, 3.41, 2.07], [15.57, 3.44, 2.14], [14.84, 5.72, 2.77], [12.34, 5.69, 2.8], [14.76, 1.68, 3.53], [12.29, 1.67, 3.56], [13.96, 3.9, 4.32], [11.5, 3.9, 4.36], [13.15, 6.11, 5.07], [15.63, 6.11, 5.08], [13.14, 2.13, 5.86], [10.66, 2.12, 5.85], [14.84, 4.33, 6.61], [12.34, 4.35, 6.63], [12.29, 0.36, 7.36], [14.76, 0.35, 7.4], [13.98, 2.58, 8.14], [11.51, 2.62, 8.18], [13.24, 4.78, 8.9], [15.69, 4.81, 8.96], [13.07, 0.82, 9.59], [10.63, 0.79, 9.58], [14.85, 3.05, 10.42], [12.38, 3.16, 10.49], [14.1, 5.2, 11.42], [14.02, 1.22, 11.72], [11.55, 1.25, 11.69], [11.72, 5.23, 11.91], [15.72, 3.34, 12.72], [13.27, 3.21, 12.8], [14.95, 1.08, 13.86], [12.48, 1.04, 13.86], [12.4, 4.91, 14.37], [14.84, 4.77, 14.52], [13.38, 2.75, 15.36], [10.87, 2.75, 15.41], [11.61, 0.47, 16.01], [14.1, 0.48, 16.04], [11.67, 4.51, 16.8], [14.14, 4.5, 16.85], [12.48, 2.28, 17.59], [14.95, 2.27, 17.63], [13.3, 0.07, 18.32], [10.82, 0.08, 18.34], [13.3, 4.05, 19.12], [15.79, 4.07, 19.11], [11.62, 1.86, 19.86], [14.11, 1.84, 19.89], [14.16, 5.83, 20.6], [11.7, 5.84, 20.65], [12.48, 3.62, 21.4], [14.96, 3.58, 21.44], [13.22, 1.42, 22.16], [10.78, 1.39, 22.22], [13.41, 5.4, 22.85], [15.83, 5.45, 22.88], [11.61, 3.16, 23.66], [14.09, 3.06, 23.73], [0.82, 5.67, 13.0]], "top_of_the_easiest_route_A": [[1.58, 5.12, 0.62], [4.07, 5.17, 0.62], [4.09, 1.24, 1.09], [1.61, 1.28, 1.19], [2.44, 1.02, 24.66], [2.53, 4.99, 24.97], [5.0, 4.94, 24.97], [4.84, 0.95, 25.12], [0.86, 2.94, 26.01], [3.29, 2.98, 26.04], [6.54, 5.12, 0.62], [9.03, 5.17, 0.62], [9.05, 1.24, 1.09], [6.57, 1.28, 1.19], [7.4, 1.02, 24.66], [7.49, 4.99, 24.97], [9.96, 4.94, 24.97], [9.8, 0.95, 25.12], [5.82, 2.94, 26.01], [8.25, 2.98, 26.04], [11.5, 5.12, 0.62], [13.99, 5.17, 0.62], [14.01, 1.24, 1.09], [11.53, 1.28, 1.19], [12.36, 1.02, 24.66], [12.45, 4.99, 24.97], [14.92, 4.94, 24.97], [14.76, 0.95, 25.12], [10.78, 2.94, 26.01], [13.21, 2.98, 26.04], [3.12, 3.4, 2.07], [5.64, 3.44, 2.13], [4.91, 5.72, 2.77], [2.42, 5.68, 2.79], [4.83, 1.68, 3.52], [2.36, 1.68, 3.55], [4.03, 3.9, 4.32], [1.56, 3.9, 4.36], [3.22, 6.11, 5.06], [5.7, 6.1, 5.08], [3.2, 2.13, 5.86], [0.72, 2.12, 5.85], [4.89, 4.32, 6.61], [2.4, 4.34, 6.62], [2.36, 0.36, 7.34], [4.82, 0.35, 7.39], [4.03, 2.57, 8.14], [1.56, 2.6, 8.18], [3.29, 4.78, 8.89], [5.72, 4.8, 8.96], [3.11, 0.8, 9.6], [0.68, 0.72, 9.63], [4.88, 3.07, 10.41], [2.39, 3.18, 10.5], [4.13, 5.19, 11.4], [4.07, 1.24, 11.72], [1.6, 1.26, 11.72], [1.8, 5.3, 12.28], [5.73, 3.26, 12.78], [3.31, 3.23, 12.82], [5.05, 1.03, 13.86], [2.56, 1.01, 13.87], [2.64, 4.93, 14.5], [5.07, 4.92, 14.48], [3.53, 2.75, 15.34], [1.0, 2.69, 15.44], [1.74, 0.44, 16.03], [4.22, 0.49, 16.06], [1.78, 4.51, 16.8], [4.27, 4.51, 16.82], [2.6, 2.28, 17.59], [5.07, 2.29, 17.62], [3.41, 0.07, 18.33], [0.94, 0.07, 18.35], [3.41, 4.06, 19.11], [5.9, 4.07, 19.12], [1.72, 1.86, 19.88], [4.22, 1.85, 19.89], [4.26, 5.83, 20.6], [1.8, 5.84, 20.67], [2.58, 3.62, 21.4], [5.06, 3.58, 21.45], [3.31, 1.43, 22.16], [0.87, 1.39, 22.23], [3.5, 5.4, 22.85], [5.92, 5.45, 22.88], [1.69, 3.16, 23.66], [4.18, 3.06, 23.73], [8.08, 3.41, 2.06], [10.6, 3.44, 2.13], [9.87, 5.72, 2.77], [7.38, 5.69, 2.79], [9.79, 1.68, 3.52], [7.32, 1.68, 3.54], [8.99, 3.91, 4.3], [6.52, 3.9, 4.35], [8.18, 6.11, 5.07], [10.66, 6.11, 5.08], [8.17, 2.14, 5.83], [5.68, 2.12, 5.85], [9.85, 4.33, 6.59], [7.36, 4.34, 6.62], [7.32, 0.37, 7.31], [9.79, 0.36, 7.38], [9.0, 2.59, 8.12], [6.52, 2.61, 8.18], [8.25, 4.77, 8.9], [10.68, 4.8, 8.96], [8.07, 0.84, 9.55], [5.63, 0.76, 9.61], [9.86, 3.04, 10.41], [7.38, 3.16, 10.48], [9.1, 5.17, 11.43], [9.02, 1.17, 11.7], [6.54, 1.3, 11.71], [6.71, 5.25, 11.91], [10.71, 3.24, 12.77], [8.26, 3.16, 12.8], [10.02, 1.12, 13.9], [7.52, 0.91, 13.84], [7.52, 4.92, 14.34], [9.98, 4.9, 14.44], [8.46, 2.74, 15.32], [5.96, 2.72, 15.38], [6.68, 0.48, 16.05], [9.2, 0.54, 16.12], [6.76, 4.5, 16.78], [9.23, 4.5, 16.81], [7.56, 2.29, 17.59], [10.03, 2.3, 17.65], [8.37, 0.1, 18.37], [5.89, 0.08, 18.36], [8.37, 4.06, 19.12], [10.86, 4.08, 19.13], [6.69, 1.87, 19.87], [9.18, 1.85, 19.91], [9.22, 5.83, 20.6], [6.75, 5.84, 20.65], [7.53, 3.62, 21.4], [10.02, 3.59, 21.46], [8.27, 1.43, 22.18], [5.84, 1.4, 22.22], [8.46, 5.4, 22.85], [10.88, 5.46, 22.89], [6.65, 3.16, 23.66], [9.14, 3.06, 23.74], [13.04, 3.4, 2.06], [15.57, 3.44, 2.13], [14.83, 5.72, 2.77], [12.34, 5.69, 2.79], [14.75, 1.67, 3.52], [12.28, 1.67, 3.54], [13.95, 3.9, 4.3], [11.48, 3.9, 4.34], [13.14, 6.12, 5.05], [15.62, 6.11, 5.08], [13.13, 2.13, 5.82], [10.64, 2.12, 5.84], [14.8, 4.33, 6.58], [12.31, 4.34, 6.59], [12.28, 0.37, 7.33], [14.75, 0.34, 7.39], [13.95, 2.55, 8.09], [11.47, 2.62, 8.16], [13.2, 4.75, 8.82], [15.64, 4.8, 8.91], [13.03, 0.8, 9.6], [10.61, 0.75, 9.61], [14.79, 2.97, 10.33], [12.31, 3.12, 10.45], [13.92, 5.24, 11.09], [13.98, 1.23, 11.74], [11.51, 1.25, 11.73], [11.6, 5.26, 11.93], [15.7, 3.2, 12.78], [13.3, 3.35, 12.72], [14.97, 1.05, 13.88], [12.48, 1.05, 13.88], [12.45, 4.93, 14.4], [15.06, 4.9, 14.65], [13.43, 2.78, 15.34], [10.91, 2.76, 15.42], [11.67, 0.5, 16.06], [14.15, 0.5, 16.07], [11.72, 4.52, 16.8], [14.18, 4.5, 16.89], [12.52, 2.3, 17.6], [14.98, 2.28, 17.66], [13.34, 0.08, 18.34], [10.85, 0.08, 18.36], [13.33, 4.06, 19.15], [15.82, 4.07, 19.14], [11.65, 1.87, 19.89], [14.13, 1.84, 19.91], [14.18, 5.83, 20.62], [11.71, 5.84, 20.66], [12.49, 3.62, 21.42], [14.98, 3.58, 21.45], [13.23, 1.42, 22.18], [10.79, 1.39, 22.24], [13.42, 5.41, 22.86], [15.84, 5.46, 22.89], [11.61, 3.16, 23.67], [14.1, 3.06, 23.74], [-0.13, 5.1, 12.85]]}, "run_times": ["search for forms and paths on the learned potential PET-MAD (205 atoms): 8,105 s on 16 vCPUs (Intel Xeon).", "r²SCAN relaxations of forms, paths and saddles in the DFT code, 22 runs (205 atoms): 104 to 2,528 s each on 16 vCPUs (AMD EPYC, Intel Xeon).", "search for forms and paths on the learned potential PET-MAD, 11 runs (129 to 205 atoms): 3 to 1,375 s each on 8 vCPUs (AMD EPYC, Intel Xeon).", "r²SCAN single point, with a search for lower electronic states, in the DFT code, 13 runs (205 atoms): 49 to 78 s each on one H100.", "PBEsol stresses of the perfect crystal, for its lattice, in the DFT code (2 atoms): 5 s on 16 vCPUs (AMD EPYC).", "PBEsol single point, with a search for lower electronic states, in the DFT code, 5 runs (129 to 205 atoms): 22 to 29 s each on one H100.", "RPBE stresses of the perfect crystal, for its lattice, in the DFT code (2 atoms): 7 s on 16 vCPUs (AMD EPYC).", "RPBE single point, with a search for lower electronic states, in the DFT code, 5 runs (129 to 205 atoms): 19 to 34 s each on one H100.", "r²SCAN single point, with a search for lower electronic states, in the DFT code, 2 runs (128 to 204 atoms): 32 to 51 s each on one H200.", "PBEsol single point, with a search for lower electronic states, in the DFT code (204 atoms): 490 s on 16 vCPUs (AMD EPYC).", "RPBE single point, with a search for lower electronic states, in the DFT code (204 atoms): 622 s on 16 vCPUs (AMD EPYC).", "r²SCAN relaxations of forms, paths and saddles in the DFT code, 3 runs (129 atoms): 222 to 659 s each on 8 vCPUs (Intel Xeon).", "r²SCAN single point, with a search for lower electronic states, in the DFT code, 3 runs (129 atoms): 218 to 463 s each on 16 vCPUs (AMD EPYC 9R45, Intel Xeon).", "PBEsol single point, with a search for lower electronic states, in the DFT code (128 atoms): 17 s on one H200.", "RPBE single point, with a search for lower electronic states, in the DFT code (128 atoms): 20 s on one H200."]}